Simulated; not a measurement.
{"series": "Thermal ALD from Rh(CH2CHCH2)3 and O3", "what_changes": "the film or its face", "about": "These values are gathered from the members' own records, and the series may have further members that aren't given here. A pair of members is compared in the methods that have both. The methods disagree on it if two put it in opposite orders, each by more than any stated margin, and it's otherwise too close to tell if one is within that margin. Signs are counted likewise. A percentage is null where the mean size is within the margin. Agreement between methods doesn't show that they're right.", "quantities": [{"quantity": "the lowest temperature at which the film grows, limited or not, in K", "methods_and_checks": ["Our own mean-field simulations of thermal ALD on one face of the film, every 25 °C from 50 to 650 °C, with rate constants from plane-wave DFT: rev-vdW-DF2's structures and vibrations, and each functional's single points. Doses are 10 Pa of the precursor for 2 s and 100 Pa of each co-reactant for 10 s. optB88-vdW is close kin to rev-vdW-DF2, and RPBE has no dispersion, which can give a molecule a false barrier to landing. The model has only the film's own surface and buries free carbon only where a quantity says so, so it can miss the decomposition that ends a real window. It assumes that by-products never return, so that an uphill cycle can run, that a dose of Si or B limits itself, and that just one layer of a compound film can react in a cycle, and mixes freely. It also assumes that H and a co-reactant's own species don't crowd the precursor's, though in DFT's layers they do. Many windows rest on that, so a note gives rev-vdW-DF2's value with shared crowding where it differs. Each cycle has its own list of steps, whose choice can change a carbon-bearing precursor's growth hundreds of times, and decide whether there is any. A full layer can jam, since a step's products need their whole size in it, which can give a false lack of growth. Growth can be very sensitive to those sizes: making one residue 7% smaller cut one cycle's a hundredfold, and giving fragments that differ only in H their own sizes, in place of one, moved some onsets by over 200 K, in several functionals alike. Growth counts as the film's where it's near its composition, the precursor doesn't go on depositing with its residues, and no one foreign solid stays favoured, with over one atom a nm² of its foreign elements on the face, through all the doses (in unlimited growth, the precursor's) of the last cycle, or of most of the last ones where they swing. One usually is after some dose, so a real film may be impure. Growth doesn't count as self-limited where a longer dose of the precursor, or of a co-reactant with Al or Zn, was found to raise the deposit steeply, to several layers. All four functionals put every checked deposition from a halide, a carbonyl or RuO4 too far uphill, by about half of its enthalpy's mean size, so a lack of growth, or etching, may be false even where they agree. This model missed our pass mark against published processes (70% of each outcome right, and temperatures within 50 K, better than guessing their median and 75% in order). So did an earlier version, whose cases guided its changes. It ran at its own doses, on flat faces, and is fitted to no case, but wasn't built blind to any. Growth counted, self-limited or not, at any temperature that the paper tried, unless one foreign solid stayed favoured. The figures are rev-vdW-DF2's. Its new cases are too few for a pass. Of 6 processes that grew the metal, it grew it in 3, but all of those are just old cases with one more dose. In 6 that grew an oxide or a nitride, it grew no metal, but nothing else either. For 7 precursors, its temperatures of decomposition were a mean 219 K from the published ones (42% of the absolute temperature; +162 K with its sign), or 120 K (23%; +40 K) if their carbon can become graphite, against 85 K for guessing their median. Many of the published ones are only upper bounds, and one is disputed. On the old cases, which are no test of the changes, it grew the metal in 19 of the 24 that did (RPBE in 4, and rev-vdW-DF2 in 2 if every adsorbate crowds every other), and wrongly in 3 of the 11 that didn't. It was off by 78 K (16%; +58 K) in 18 lowest reported temperatures of growth, against 47 K for guessing, and by 267 K (50%; +255 K) in 8 of decomposition, or 126 K (24%; +37 K) with graphite, against 86 K. Temperatures outside 50 to 650 °C count as those ends, and without graphite 9 of the 15 precursors didn't decompose below 650 °C. Most of the processes that grew the metal burn the ligands of Ru, Rh or Ir, and none confirms the model's growth from a chloride, or of a silicide or an aluminide. The model also missed our pass mark on published processes for Co, Cu, Ni, Pt, W and four nitrides, with no silicide or aluminide among them. They were listed beforehand, but the model was then changed after runs on closely related cycles, and a few weren't calculated. In rev-vdW-DF2 it grew the metal in 13 of 15 that did (7 if every adsorbate crowds every other, and 4 in RPBE), though two of those were only a Cu precursor's own decomposition. The count stayed at 13 until more of nitrogen's steps were added, which made it 14, but that came after these results had been seen, so the gain is no test. It grew the metal in just 2 of 12 more that had been set aside as poorer tests. It grew a conducting nitride in 2 of 10 that did, and only from 450 °C. Of 28 that gave an oxide, another nitride or nothing, it wrongly grew the conductor in 11 (4 with that crowding), and nothing in 14. With O₂ or O₃ as the only co-reactant, all 12 processes of Co, Cu, Ni and W really gave oxides, but it gave the metal in 7. It was off by a mean 122 K (23% of the absolute temperature; +89 K with its sign) in 11 lowest reported temperatures of growth, most of all on the nitrides, against 79 K for guessing their median. In 11 temperatures of decomposition, many only bounds and none on Cu or Ni, it was off by 264 K (51%; +264 K), or 135 K (26%; +84 K) with graphite, against 66 K. Those figures count as 650 °C the 2 that didn't grow below that, and the 7 that didn't decompose (1 with graphite)."], "members": [{"member": "Rh(100)", "note": "Perhaps lower in rev-vdW-DF2, r²SCAN+rVV10 and optB88-vdW. With shared crowding, 623 K. The cycles already deposit from 348 K in RPBE (solid C), and only the favouring of that solid keeps this from counting. How much of it would form wasn't calculated. At 225 °C rev-vdW-DF2 favours solid C after Rh(CH2CHCH2)3, by 0.74 eV an atom; and RhO2 after O3, by 0.50 eV an atom. The model keeps such atoms on top, for another dose to remove, so a real film may be less pure, or that solid. As the precursor lands, a ligand already lets go of much of its hold on the metal, so its binding includes that, and its first barriers aren't those of the whole molecule. Whether a search finds such a form is partly chance, and can make similar precursors' binding differ by over 2 eV. The precursor's carbon has no sink in the model's main runs, so any that stays shuts the face, and limits the growth by assumption. A lack of deposition by the precursor alone, or a window's upper end, is therefore no sign that it's stable. In the other limit, if its carbon can also become graphite with no barrier, which may be too easy, the precursor alone first goes on depositing at 200 °C in rev-vdW-DF2. Only bare C atoms and chains become graphite, so any other fragments can jam the face, and delay that by over 100 K. RhO2 leaves as fast as its vapour pressure in the model allows at 350 to 450 °C in RPBE. That rate is an upper bound, and the pressure can be several powers of ten off, so any etching, onset or end of growth there is unsure. Up to 400 °C the film is etched as RhO2 in only some functionals (400 °C in RPBE), so that may be their error. At 400 °C that gas's vapour pressure is about 1e-16 Pa in rev-vdW-DF2, 1e-21 Pa in r²SCAN+rVV10, 1e-17 Pa in optB88-vdW and 1e-4 Pa in RPBE. Near or below the simulated amounts of C* and O*, DFT's layers rebuild the face or react, so their saturation is unsure, and a real face may go on reacting.", "rev-vdW-DF2": 323.0, "r²SCAN+rVV10": 323.0, "optB88-vdW": 323.0, "RPBE": 373.0}, {"member": "Rh(111)", "note": "With shared crowding, none. How much of it would form wasn't calculated. At 325 °C rev-vdW-DF2 favours solid C after Rh(CH2CHCH2)3, by 1.14 eV an atom; and RhO2 after O3, by 1.15 eV an atom. The model keeps such atoms on top, for another dose to remove, so a real film may be less pure, or that solid. Its outcome depends on steps whose tops weren't found. As the precursor lands, a ligand already lets go of much of its hold on the metal, so its binding includes that, and its first barriers aren't those of the whole molecule. Whether a search finds such a form is partly chance, and can make similar precursors' binding differ by over 2 eV. The precursor's carbon has no sink in the model's main runs, so any that stays shuts the face, and limits the growth by assumption. A lack of deposition by the precursor alone, or a window's upper end, is therefore no sign that it's stable. In the other limit, if its carbon can also become graphite with no barrier, which may be too easy, the precursor alone first goes on depositing at 175 °C in rev-vdW-DF2. Only bare C atoms and chains become graphite, so any other fragments can jam the face, and delay that by over 100 K. At 175 °C in rev-vdW-DF2 the cycles don't settle, but swing, and their mean is given. Such swings need the model's uniform layer, and may not be real.", "rev-vdW-DF2": 523.0, "r²SCAN+rVV10": 523.0, "optB88-vdW": 498.0, "RPBE": 473.0}, {"member": "Rh(211)", "note": "With shared crowding, 648 K. At 325 °C rev-vdW-DF2 favours solid C after Rh(CH2CHCH2)3, by 1.10 eV an atom; and RhO2 after O3, by 0.96 eV an atom. The model keeps such atoms on top, for another dose to remove, so a real film may be less pure, or that solid. In the model all sites are alike, and each fragment and top has the best place that was found, so on this face every site can act as the step's edge, and the terraces have no paths of their own. As the precursor lands, a ligand already lets go of much of its hold on the metal, so its binding includes that, and its first barriers aren't those of the whole molecule. Whether a search finds such a form is partly chance, and can make similar precursors' binding differ by over 2 eV. The precursor's carbon has no sink in the model's main runs, so any that stays shuts the face, and limits the growth by assumption. A lack of deposition by the precursor alone, or a window's upper end, is therefore no sign that it's stable. In the other limit, if its carbon can also become graphite with no barrier, which may be too easy, the precursor alone first goes on depositing at 225 °C in rev-vdW-DF2. Only bare C atoms and chains become graphite, so any other fragments can jam the face, and delay that by over 100 K. RhO2 leaves as fast as its vapour pressure in the model allows at 375 to 650 °C in RPBE. That rate is an upper bound, and the pressure can be several powers of ten off, so any etching, onset or end of growth there is unsure. At 200 °C in rev-vdW-DF2; 175 °C in RPBE the cycles don't settle, but swing, and their mean is given. Such swings need the model's uniform layer, and may not be real. Up to 400 °C the film is etched as RhO2 in only some functionals (400 °C in RPBE), so that may be their error. At 400 °C that gas's vapour pressure is about 1e-16 Pa in rev-vdW-DF2, 1e-21 Pa in r²SCAN+rVV10, 1e-17 Pa in optB88-vdW and 1e-4 Pa in RPBE. In rev-vdW-DF2 at 50 to 125, 200 to 250 and 325 to 650 °C the cycles leave over 1.5 units of adsorbed oxide on each nm². It's crowded by its footprint, a rough rule on which the growth can depend strongly. Near or below the simulated amounts of O*, DFT's layers rebuild the face or react, so their saturation is unsure, and a real face may go on reacting.", "rev-vdW-DF2": 498.0, "r²SCAN+rVV10": 498.0, "optB88-vdW": 523.0}]}, {"quantity": "the lowest temperature at which one dose of the precursor by itself leaves a C atom a nm² in broken ligands, in K", "methods_and_checks": ["Our own mean-field simulations of thermal ALD on one face of the film, every 25 °C from 50 to 650 °C, with rate constants from plane-wave DFT: rev-vdW-DF2's structures and vibrations, and each functional's single points. Doses are 10 Pa of the precursor for 2 s and 100 Pa of each co-reactant for 10 s. optB88-vdW is close kin to rev-vdW-DF2, and RPBE has no dispersion, which can give a molecule a false barrier to landing. The model has only the film's own surface and buries free carbon only where a quantity says so, so it can miss the decomposition that ends a real window. It assumes that by-products never return, so that an uphill cycle can run, that a dose of Si or B limits itself, and that just one layer of a compound film can react in a cycle, and mixes freely. It also assumes that H and a co-reactant's own species don't crowd the precursor's, though in DFT's layers they do. Many windows rest on that, so a note gives rev-vdW-DF2's value with shared crowding where it differs. Each cycle has its own list of steps, whose choice can change a carbon-bearing precursor's growth hundreds of times, and decide whether there is any. A full layer can jam, since a step's products need their whole size in it, which can give a false lack of growth. Growth can be very sensitive to those sizes: making one residue 7% smaller cut one cycle's a hundredfold, and giving fragments that differ only in H their own sizes, in place of one, moved some onsets by over 200 K, in several functionals alike. Growth counts as the film's where it's near its composition, the precursor doesn't go on depositing with its residues, and no one foreign solid stays favoured, with over one atom a nm² of its foreign elements on the face, through all the doses (in unlimited growth, the precursor's) of the last cycle, or of most of the last ones where they swing. One usually is after some dose, so a real film may be impure. Growth doesn't count as self-limited where a longer dose of the precursor, or of a co-reactant with Al or Zn, was found to raise the deposit steeply, to several layers. All four functionals put every checked deposition from a halide, a carbonyl or RuO4 too far uphill, by about half of its enthalpy's mean size, so a lack of growth, or etching, may be false even where they agree. This model missed our pass mark against published processes (70% of each outcome right, and temperatures within 50 K, better than guessing their median and 75% in order). So did an earlier version, whose cases guided its changes. It ran at its own doses, on flat faces, and is fitted to no case, but wasn't built blind to any. Growth counted, self-limited or not, at any temperature that the paper tried, unless one foreign solid stayed favoured. The figures are rev-vdW-DF2's. Its new cases are too few for a pass. Of 6 processes that grew the metal, it grew it in 3, but all of those are just old cases with one more dose. In 6 that grew an oxide or a nitride, it grew no metal, but nothing else either. For 7 precursors, its temperatures of decomposition were a mean 219 K from the published ones (42% of the absolute temperature; +162 K with its sign), or 120 K (23%; +40 K) if their carbon can become graphite, against 85 K for guessing their median. Many of the published ones are only upper bounds, and one is disputed. On the old cases, which are no test of the changes, it grew the metal in 19 of the 24 that did (RPBE in 4, and rev-vdW-DF2 in 2 if every adsorbate crowds every other), and wrongly in 3 of the 11 that didn't. It was off by 78 K (16%; +58 K) in 18 lowest reported temperatures of growth, against 47 K for guessing, and by 267 K (50%; +255 K) in 8 of decomposition, or 126 K (24%; +37 K) with graphite, against 86 K. Temperatures outside 50 to 650 °C count as those ends, and without graphite 9 of the 15 precursors didn't decompose below 650 °C. Most of the processes that grew the metal burn the ligands of Ru, Rh or Ir, and none confirms the model's growth from a chloride, or of a silicide or an aluminide. The model also missed our pass mark on published processes for Co, Cu, Ni, Pt, W and four nitrides, with no silicide or aluminide among them. They were listed beforehand, but the model was then changed after runs on closely related cycles, and a few weren't calculated. In rev-vdW-DF2 it grew the metal in 13 of 15 that did (7 if every adsorbate crowds every other, and 4 in RPBE), though two of those were only a Cu precursor's own decomposition. The count stayed at 13 until more of nitrogen's steps were added, which made it 14, but that came after these results had been seen, so the gain is no test. It grew the metal in just 2 of 12 more that had been set aside as poorer tests. It grew a conducting nitride in 2 of 10 that did, and only from 450 °C. Of 28 that gave an oxide, another nitride or nothing, it wrongly grew the conductor in 11 (4 with that crowding), and nothing in 14. With O₂ or O₃ as the only co-reactant, all 12 processes of Co, Cu, Ni and W really gave oxides, but it gave the metal in 7. It was off by a mean 122 K (23% of the absolute temperature; +89 K with its sign) in 11 lowest reported temperatures of growth, most of all on the nitrides, against 79 K for guessing their median. In 11 temperatures of decomposition, many only bounds and none on Cu or Ni, it was off by 264 K (51%; +264 K), or 135 K (26%; +84 K) with graphite, against 66 K. Those figures count as 650 °C the 2 that didn't grow below that, and the 7 that didn't decompose (1 with graphite)."], "members": [{"member": "Rh(100)", "note": "Perhaps lower in rev-vdW-DF2, r²SCAN+rVV10, optB88-vdW and RPBE. As the precursor lands, a ligand already lets go of much of its hold on the metal, so its binding includes that, and its first barriers aren't those of the whole molecule. Whether a search finds such a form is partly chance, and can make similar precursors' binding differ by over 2 eV. The precursor's carbon has no sink in the model's main runs, so any that stays shuts the face, and limits the growth by assumption. A lack of deposition by the precursor alone, or a window's upper end, is therefore no sign that it's stable. In the other limit, if its carbon can also become graphite with no barrier, which may be too easy, the precursor alone first goes on depositing at 200 °C in rev-vdW-DF2. Only bare C atoms and chains become graphite, so any other fragments can jam the face, and delay that by over 100 K. Near or below the simulated amounts of C*, DFT's layers rebuild the face or react, so their saturation is unsure, and a real face may go on reacting.", "rev-vdW-DF2": 323.0, "r²SCAN+rVV10": 323.0, "optB88-vdW": 323.0, "RPBE": 323.0}, {"member": "Rh(111)", "note": "Perhaps lower in rev-vdW-DF2, r²SCAN+rVV10, optB88-vdW and RPBE. Its outcome depends on steps whose tops weren't found. As the precursor lands, a ligand already lets go of much of its hold on the metal, so its binding includes that, and its first barriers aren't those of the whole molecule. Whether a search finds such a form is partly chance, and can make similar precursors' binding differ by over 2 eV. The precursor's carbon has no sink in the model's main runs, so any that stays shuts the face, and limits the growth by assumption. A lack of deposition by the precursor alone, or a window's upper end, is therefore no sign that it's stable. In the other limit, if its carbon can also become graphite with no barrier, which may be too easy, the precursor alone first goes on depositing at 175 °C in rev-vdW-DF2. Only bare C atoms and chains become graphite, so any other fragments can jam the face, and delay that by over 100 K.", "rev-vdW-DF2": 323.0, "r²SCAN+rVV10": 323.0, "optB88-vdW": 323.0, "RPBE": 323.0}, {"member": "Rh(211)", "note": "Perhaps lower in rev-vdW-DF2, r²SCAN+rVV10, optB88-vdW and RPBE. In the model all sites are alike, and each fragment and top has the best place that was found, so on this face every site can act as the step's edge, and the terraces have no paths of their own. As the precursor lands, a ligand already lets go of much of its hold on the metal, so its binding includes that, and its first barriers aren't those of the whole molecule. Whether a search finds such a form is partly chance, and can make similar precursors' binding differ by over 2 eV. The precursor's carbon has no sink in the model's main runs, so any that stays shuts the face, and limits the growth by assumption. A lack of deposition by the precursor alone, or a window's upper end, is therefore no sign that it's stable. In the other limit, if its carbon can also become graphite with no barrier, which may be too easy, the precursor alone first goes on depositing at 225 °C in rev-vdW-DF2. Only bare C atoms and chains become graphite, so any other fragments can jam the face, and delay that by over 100 K.", "rev-vdW-DF2": 323.0, "r²SCAN+rVV10": 323.0, "optB88-vdW": 323.0, "RPBE": 323.0}], "agreement": {"margin": 25.0, "all methods but RPBE": {"on_each_member's_sign": {"agree": 3, "disagree": 0}, "on_each_pair's_order": {"agree": 0, "disagree": 0, "too_close_to_tell": 3}}, "all methods": {"on_each_member's_sign": {"agree": 3, "disagree": 0}, "on_each_pair's_order": {"agree": 0, "disagree": 0, "too_close_to_tell": 3}}, "r²SCAN+rVV10 against rev-vdW-DF2": {"on_each_member's_sign": {"agree": 3, "disagree": 0}, "on_each_pair's_order": {"agree": 0, "disagree": 0, "too_close_to_tell": 3}, "mean_difference": 0.0, "mean_absolute_difference_as_percent_of_the_mean_size": 0.0, "mean_absolute_difference_in_changes_between_members_as_percent_of_their_mean_size": null}, "optB88-vdW against rev-vdW-DF2": {"on_each_member's_sign": {"agree": 3, "disagree": 0}, "on_each_pair's_order": {"agree": 0, "disagree": 0, "too_close_to_tell": 3}, "mean_difference": 0.0, "mean_absolute_difference_as_percent_of_the_mean_size": 0.0, "mean_absolute_difference_in_changes_between_members_as_percent_of_their_mean_size": null}, "RPBE against rev-vdW-DF2": {"on_each_member's_sign": {"agree": 3, "disagree": 0}, "on_each_pair's_order": {"agree": 0, "disagree": 0, "too_close_to_tell": 3}, "mean_difference": 0.0, "mean_absolute_difference_as_percent_of_the_mean_size": 0.0, "mean_absolute_difference_in_changes_between_members_as_percent_of_their_mean_size": null}}}, {"quantity": "the lowest temperature at which the precursor by itself goes on depositing if its carbon can also become graphite with no barrier, in K", "methods_and_checks": ["Our own mean-field simulations of thermal ALD on one face of the film, every 25 °C from 50 to 650 °C, with rate constants from plane-wave DFT: rev-vdW-DF2's structures and vibrations, and each functional's single points. Doses are 10 Pa of the precursor for 2 s and 100 Pa of each co-reactant for 10 s. optB88-vdW is close kin to rev-vdW-DF2, and RPBE has no dispersion, which can give a molecule a false barrier to landing. The model has only the film's own surface and buries free carbon only where a quantity says so, so it can miss the decomposition that ends a real window. It assumes that by-products never return, so that an uphill cycle can run, that a dose of Si or B limits itself, and that just one layer of a compound film can react in a cycle, and mixes freely. It also assumes that H and a co-reactant's own species don't crowd the precursor's, though in DFT's layers they do. Many windows rest on that, so a note gives rev-vdW-DF2's value with shared crowding where it differs. Each cycle has its own list of steps, whose choice can change a carbon-bearing precursor's growth hundreds of times, and decide whether there is any. A full layer can jam, since a step's products need their whole size in it, which can give a false lack of growth. Growth can be very sensitive to those sizes: making one residue 7% smaller cut one cycle's a hundredfold, and giving fragments that differ only in H their own sizes, in place of one, moved some onsets by over 200 K, in several functionals alike. Growth counts as the film's where it's near its composition, the precursor doesn't go on depositing with its residues, and no one foreign solid stays favoured, with over one atom a nm² of its foreign elements on the face, through all the doses (in unlimited growth, the precursor's) of the last cycle, or of most of the last ones where they swing. One usually is after some dose, so a real film may be impure. Growth doesn't count as self-limited where a longer dose of the precursor, or of a co-reactant with Al or Zn, was found to raise the deposit steeply, to several layers. All four functionals put every checked deposition from a halide, a carbonyl or RuO4 too far uphill, by about half of its enthalpy's mean size, so a lack of growth, or etching, may be false even where they agree. This model missed our pass mark against published processes (70% of each outcome right, and temperatures within 50 K, better than guessing their median and 75% in order). So did an earlier version, whose cases guided its changes. It ran at its own doses, on flat faces, and is fitted to no case, but wasn't built blind to any. Growth counted, self-limited or not, at any temperature that the paper tried, unless one foreign solid stayed favoured. The figures are rev-vdW-DF2's. Its new cases are too few for a pass. Of 6 processes that grew the metal, it grew it in 3, but all of those are just old cases with one more dose. In 6 that grew an oxide or a nitride, it grew no metal, but nothing else either. For 7 precursors, its temperatures of decomposition were a mean 219 K from the published ones (42% of the absolute temperature; +162 K with its sign), or 120 K (23%; +40 K) if their carbon can become graphite, against 85 K for guessing their median. Many of the published ones are only upper bounds, and one is disputed. On the old cases, which are no test of the changes, it grew the metal in 19 of the 24 that did (RPBE in 4, and rev-vdW-DF2 in 2 if every adsorbate crowds every other), and wrongly in 3 of the 11 that didn't. It was off by 78 K (16%; +58 K) in 18 lowest reported temperatures of growth, against 47 K for guessing, and by 267 K (50%; +255 K) in 8 of decomposition, or 126 K (24%; +37 K) with graphite, against 86 K. Temperatures outside 50 to 650 °C count as those ends, and without graphite 9 of the 15 precursors didn't decompose below 650 °C. Most of the processes that grew the metal burn the ligands of Ru, Rh or Ir, and none confirms the model's growth from a chloride, or of a silicide or an aluminide. The model also missed our pass mark on published processes for Co, Cu, Ni, Pt, W and four nitrides, with no silicide or aluminide among them. They were listed beforehand, but the model was then changed after runs on closely related cycles, and a few weren't calculated. In rev-vdW-DF2 it grew the metal in 13 of 15 that did (7 if every adsorbate crowds every other, and 4 in RPBE), though two of those were only a Cu precursor's own decomposition. The count stayed at 13 until more of nitrogen's steps were added, which made it 14, but that came after these results had been seen, so the gain is no test. It grew the metal in just 2 of 12 more that had been set aside as poorer tests. It grew a conducting nitride in 2 of 10 that did, and only from 450 °C. Of 28 that gave an oxide, another nitride or nothing, it wrongly grew the conductor in 11 (4 with that crowding), and nothing in 14. With O₂ or O₃ as the only co-reactant, all 12 processes of Co, Cu, Ni and W really gave oxides, but it gave the metal in 7. It was off by a mean 122 K (23% of the absolute temperature; +89 K with its sign) in 11 lowest reported temperatures of growth, most of all on the nitrides, against 79 K for guessing their median. In 11 temperatures of decomposition, many only bounds and none on Cu or Ni, it was off by 264 K (51%; +264 K), or 135 K (26%; +84 K) with graphite, against 66 K. Those figures count as 650 °C the 2 that didn't grow below that, and the 7 that didn't decompose (1 with graphite)."], "members": [{"member": "Rh(100)", "note": "With shared crowding, 498 K. As the precursor lands, a ligand already lets go of much of its hold on the metal, so its binding includes that, and its first barriers aren't those of the whole molecule. Whether a search finds such a form is partly chance, and can make similar precursors' binding differ by over 2 eV. The precursor's carbon has no sink in the model's main runs, so any that stays shuts the face, and limits the growth by assumption. A lack of deposition by the precursor alone, or a window's upper end, is therefore no sign that it's stable. In the other limit, if its carbon can also become graphite with no barrier, which may be too easy, the precursor alone first goes on depositing at 200 °C in rev-vdW-DF2. Only bare C atoms and chains become graphite, so any other fragments can jam the face, and delay that by over 100 K. Near or below the simulated amounts of C*, DFT's layers rebuild the face or react, so their saturation is unsure, and a real face may go on reacting.", "rev-vdW-DF2": 473.0, "r²SCAN+rVV10": 473.0, "optB88-vdW": 473.0, "RPBE": 473.0}, {"member": "Rh(111)", "note": "Its outcome depends on steps whose tops weren't found. As the precursor lands, a ligand already lets go of much of its hold on the metal, so its binding includes that, and its first barriers aren't those of the whole molecule. Whether a search finds such a form is partly chance, and can make similar precursors' binding differ by over 2 eV. The precursor's carbon has no sink in the model's main runs, so any that stays shuts the face, and limits the growth by assumption. A lack of deposition by the precursor alone, or a window's upper end, is therefore no sign that it's stable. In the other limit, if its carbon can also become graphite with no barrier, which may be too easy, the precursor alone first goes on depositing at 175 °C in rev-vdW-DF2. Only bare C atoms and chains become graphite, so any other fragments can jam the face, and delay that by over 100 K.", "r²SCAN+rVV10": 473.0, "RPBE": 423.0}, {"member": "Rh(211)", "note": "In the model all sites are alike, and each fragment and top has the best place that was found, so on this face every site can act as the step's edge, and the terraces have no paths of their own. As the precursor lands, a ligand already lets go of much of its hold on the metal, so its binding includes that, and its first barriers aren't those of the whole molecule. Whether a search finds such a form is partly chance, and can make similar precursors' binding differ by over 2 eV. The precursor's carbon has no sink in the model's main runs, so any that stays shuts the face, and limits the growth by assumption. A lack of deposition by the precursor alone, or a window's upper end, is therefore no sign that it's stable. In the other limit, if its carbon can also become graphite with no barrier, which may be too easy, the precursor alone first goes on depositing at 225 °C in rev-vdW-DF2. Only bare C atoms and chains become graphite, so any other fragments can jam the face, and delay that by over 100 K.", "rev-vdW-DF2": 498.0, "r²SCAN+rVV10": 498.0, "optB88-vdW": 523.0, "RPBE": 473.0}]}, {"quantity": "the width of the film's window of self-limited growth up to 400 °C, in K (25 for each temperature in it)", "methods_and_checks": ["Our own mean-field simulations of thermal ALD on one face of the film, every 25 °C from 50 to 650 °C, with rate constants from plane-wave DFT: rev-vdW-DF2's structures and vibrations, and each functional's single points. Doses are 10 Pa of the precursor for 2 s and 100 Pa of each co-reactant for 10 s. optB88-vdW is close kin to rev-vdW-DF2, and RPBE has no dispersion, which can give a molecule a false barrier to landing. The model has only the film's own surface and buries free carbon only where a quantity says so, so it can miss the decomposition that ends a real window. It assumes that by-products never return, so that an uphill cycle can run, that a dose of Si or B limits itself, and that just one layer of a compound film can react in a cycle, and mixes freely. It also assumes that H and a co-reactant's own species don't crowd the precursor's, though in DFT's layers they do. Many windows rest on that, so a note gives rev-vdW-DF2's value with shared crowding where it differs. Each cycle has its own list of steps, whose choice can change a carbon-bearing precursor's growth hundreds of times, and decide whether there is any. A full layer can jam, since a step's products need their whole size in it, which can give a false lack of growth. Growth can be very sensitive to those sizes: making one residue 7% smaller cut one cycle's a hundredfold, and giving fragments that differ only in H their own sizes, in place of one, moved some onsets by over 200 K, in several functionals alike. Growth counts as the film's where it's near its composition, the precursor doesn't go on depositing with its residues, and no one foreign solid stays favoured, with over one atom a nm² of its foreign elements on the face, through all the doses (in unlimited growth, the precursor's) of the last cycle, or of most of the last ones where they swing. One usually is after some dose, so a real film may be impure. Growth doesn't count as self-limited where a longer dose of the precursor, or of a co-reactant with Al or Zn, was found to raise the deposit steeply, to several layers. All four functionals put every checked deposition from a halide, a carbonyl or RuO4 too far uphill, by about half of its enthalpy's mean size, so a lack of growth, or etching, may be false even where they agree. This model missed our pass mark against published processes (70% of each outcome right, and temperatures within 50 K, better than guessing their median and 75% in order). So did an earlier version, whose cases guided its changes. It ran at its own doses, on flat faces, and is fitted to no case, but wasn't built blind to any. Growth counted, self-limited or not, at any temperature that the paper tried, unless one foreign solid stayed favoured. The figures are rev-vdW-DF2's. Its new cases are too few for a pass. Of 6 processes that grew the metal, it grew it in 3, but all of those are just old cases with one more dose. In 6 that grew an oxide or a nitride, it grew no metal, but nothing else either. For 7 precursors, its temperatures of decomposition were a mean 219 K from the published ones (42% of the absolute temperature; +162 K with its sign), or 120 K (23%; +40 K) if their carbon can become graphite, against 85 K for guessing their median. Many of the published ones are only upper bounds, and one is disputed. On the old cases, which are no test of the changes, it grew the metal in 19 of the 24 that did (RPBE in 4, and rev-vdW-DF2 in 2 if every adsorbate crowds every other), and wrongly in 3 of the 11 that didn't. It was off by 78 K (16%; +58 K) in 18 lowest reported temperatures of growth, against 47 K for guessing, and by 267 K (50%; +255 K) in 8 of decomposition, or 126 K (24%; +37 K) with graphite, against 86 K. Temperatures outside 50 to 650 °C count as those ends, and without graphite 9 of the 15 precursors didn't decompose below 650 °C. Most of the processes that grew the metal burn the ligands of Ru, Rh or Ir, and none confirms the model's growth from a chloride, or of a silicide or an aluminide. The model also missed our pass mark on published processes for Co, Cu, Ni, Pt, W and four nitrides, with no silicide or aluminide among them. They were listed beforehand, but the model was then changed after runs on closely related cycles, and a few weren't calculated. In rev-vdW-DF2 it grew the metal in 13 of 15 that did (7 if every adsorbate crowds every other, and 4 in RPBE), though two of those were only a Cu precursor's own decomposition. The count stayed at 13 until more of nitrogen's steps were added, which made it 14, but that came after these results had been seen, so the gain is no test. It grew the metal in just 2 of 12 more that had been set aside as poorer tests. It grew a conducting nitride in 2 of 10 that did, and only from 450 °C. Of 28 that gave an oxide, another nitride or nothing, it wrongly grew the conductor in 11 (4 with that crowding), and nothing in 14. With O₂ or O₃ as the only co-reactant, all 12 processes of Co, Cu, Ni and W really gave oxides, but it gave the metal in 7. It was off by a mean 122 K (23% of the absolute temperature; +89 K with its sign) in 11 lowest reported temperatures of growth, most of all on the nitrides, against 79 K for guessing their median. In 11 temperatures of decomposition, many only bounds and none on Cu or Ni, it was off by 264 K (51%; +264 K), or 135 K (26%; +84 K) with graphite, against 66 K. Those figures count as 650 °C the 2 that didn't grow below that, and the 7 that didn't decompose (1 with graphite)."], "members": [{"member": "Rh(100)", "note": "With shared crowding, 75 K. The precursor's own deposition leaves 150 K of rev-vdW-DF2's window if its carbon can also become graphite with no barrier. At 225 °C rev-vdW-DF2 favours solid C after Rh(CH2CHCH2)3, by 0.74 eV an atom; and RhO2 after O3, by 0.50 eV an atom. The model keeps such atoms on top, for another dose to remove, so a real film may be less pure, or that solid. As the precursor lands, a ligand already lets go of much of its hold on the metal, so its binding includes that, and its first barriers aren't those of the whole molecule. Whether a search finds such a form is partly chance, and can make similar precursors' binding differ by over 2 eV. The precursor's carbon has no sink in the model's main runs, so any that stays shuts the face, and limits the growth by assumption. A lack of deposition by the precursor alone, or a window's upper end, is therefore no sign that it's stable. In the other limit, if its carbon can also become graphite with no barrier, which may be too easy, the precursor alone first goes on depositing at 200 °C in rev-vdW-DF2. Only bare C atoms and chains become graphite, so any other fragments can jam the face, and delay that by over 100 K. RhO2 leaves as fast as its vapour pressure in the model allows at 350 to 450 °C in RPBE. That rate is an upper bound, and the pressure can be several powers of ten off, so any etching, onset or end of growth there is unsure. Up to 400 °C the film is etched as RhO2 in only some functionals (400 °C in RPBE), so that may be their error. At 400 °C that gas's vapour pressure is about 1e-16 Pa in rev-vdW-DF2, 1e-21 Pa in r²SCAN+rVV10, 1e-17 Pa in optB88-vdW and 1e-4 Pa in RPBE. Near or below the simulated amounts of C* and O*, DFT's layers rebuild the face or react, so their saturation is unsure, and a real face may go on reacting.", "rev-vdW-DF2": 375.0, "r²SCAN+rVV10": 375.0, "optB88-vdW": 375.0, "RPBE": 300.0}, {"member": "Rh(111)", "note": "With shared crowding, 0 K. The precursor's own deposition leaves 0 K of rev-vdW-DF2's window if its carbon can also become graphite with no barrier. At 325 °C rev-vdW-DF2 favours solid C after Rh(CH2CHCH2)3, by 1.14 eV an atom; and RhO2 after O3, by 1.15 eV an atom. The model keeps such atoms on top, for another dose to remove, so a real film may be less pure, or that solid. Its outcome depends on steps whose tops weren't found. As the precursor lands, a ligand already lets go of much of its hold on the metal, so its binding includes that, and its first barriers aren't those of the whole molecule. Whether a search finds such a form is partly chance, and can make similar precursors' binding differ by over 2 eV. The precursor's carbon has no sink in the model's main runs, so any that stays shuts the face, and limits the growth by assumption. A lack of deposition by the precursor alone, or a window's upper end, is therefore no sign that it's stable. In the other limit, if its carbon can also become graphite with no barrier, which may be too easy, the precursor alone first goes on depositing at 175 °C in rev-vdW-DF2. Only bare C atoms and chains become graphite, so any other fragments can jam the face, and delay that by over 100 K. At 175 °C in rev-vdW-DF2 the cycles don't settle, but swing, and their mean is given. Such swings need the model's uniform layer, and may not be real.", "rev-vdW-DF2": 175.0, "r²SCAN+rVV10": 175.0, "optB88-vdW": 100.0, "RPBE": 225.0}, {"member": "Rh(211)", "note": "With shared crowding, 50 K. The precursor's own deposition leaves 25 K of rev-vdW-DF2's window if its carbon can also become graphite with no barrier. At 325 °C rev-vdW-DF2 favours solid C after Rh(CH2CHCH2)3, by 1.10 eV an atom; and RhO2 after O3, by 0.96 eV an atom. The model keeps such atoms on top, for another dose to remove, so a real film may be less pure, or that solid. In the model all sites are alike, and each fragment and top has the best place that was found, so on this face every site can act as the step's edge, and the terraces have no paths of their own. As the precursor lands, a ligand already lets go of much of its hold on the metal, so its binding includes that, and its first barriers aren't those of the whole molecule. Whether a search finds such a form is partly chance, and can make similar precursors' binding differ by over 2 eV. The precursor's carbon has no sink in the model's main runs, so any that stays shuts the face, and limits the growth by assumption. A lack of deposition by the precursor alone, or a window's upper end, is therefore no sign that it's stable. In the other limit, if its carbon can also become graphite with no barrier, which may be too easy, the precursor alone first goes on depositing at 225 °C in rev-vdW-DF2. Only bare C atoms and chains become graphite, so any other fragments can jam the face, and delay that by over 100 K. RhO2 leaves as fast as its vapour pressure in the model allows at 375 to 650 °C in RPBE. That rate is an upper bound, and the pressure can be several powers of ten off, so any etching, onset or end of growth there is unsure. At 200 °C in rev-vdW-DF2; 175 °C in RPBE the cycles don't settle, but swing, and their mean is given. Such swings need the model's uniform layer, and may not be real. Up to 400 °C the film is etched as RhO2 in only some functionals (400 °C in RPBE), so that may be their error. At 400 °C that gas's vapour pressure is about 1e-16 Pa in rev-vdW-DF2, 1e-21 Pa in r²SCAN+rVV10, 1e-17 Pa in optB88-vdW and 1e-4 Pa in RPBE. In rev-vdW-DF2 at 50 to 125, 200 to 250 and 325 to 650 °C the cycles leave over 1.5 units of adsorbed oxide on each nm². It's crowded by its footprint, a rough rule on which the growth can depend strongly. Near or below the simulated amounts of O*, DFT's layers rebuild the face or react, so their saturation is unsure, and a real face may go on reacting.", "rev-vdW-DF2": 200.0, "r²SCAN+rVV10": 200.0, "optB88-vdW": 150.0, "RPBE": 175.0}], "agreement": {"margin": 25.0, "all methods but RPBE": {"on_each_member's_sign": {"agree": 3, "disagree": 0}, "on_each_pair's_order": {"agree": 2, "disagree": 0, "too_close_to_tell": 1}}, "all methods": {"on_each_member's_sign": {"agree": 3, "disagree": 0}, "on_each_pair's_order": {"agree": 2, "disagree": 1}}, "r²SCAN+rVV10 against rev-vdW-DF2": {"on_each_member's_sign": {"agree": 3, "disagree": 0}, "on_each_pair's_order": {"agree": 2, "disagree": 0, "too_close_to_tell": 1}, "mean_difference": 0.0, "mean_absolute_difference_as_percent_of_the_mean_size": 0.0, "mean_absolute_difference_in_changes_between_members_as_percent_of_their_mean_size": 0.0}, "optB88-vdW against rev-vdW-DF2": {"on_each_member's_sign": {"agree": 3, "disagree": 0}, "on_each_pair's_order": {"agree": 2, "disagree": 0, "too_close_to_tell": 1}, "mean_difference": -41.7, "mean_absolute_difference_as_percent_of_the_mean_size": 16.7, "mean_absolute_difference_in_changes_between_members_as_percent_of_their_mean_size": 37.5}, "RPBE against rev-vdW-DF2": {"on_each_member's_sign": {"agree": 3, "disagree": 0}, "on_each_pair's_order": {"agree": 2, "disagree": 0, "too_close_to_tell": 1}, "mean_difference": -16.7, "mean_absolute_difference_as_percent_of_the_mean_size": 20.0, "mean_absolute_difference_in_changes_between_members_as_percent_of_their_mean_size": 62.5}}}]}